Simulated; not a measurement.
{"series": "Reactions at a model of a geminal silanol (silica, as Si(OH)2(OSiH3)2), at its H–OSi(OH)(OSiH3)2: addition", "what_changes": "the molecule", "about": "These values are gathered from the members' own records, and the series may have further members that aren't given here. A pair of members is compared in the methods that have both. The methods disagree on it if two put it in opposite orders, each by more than any stated margin, and it's otherwise too close to tell if one is within that margin. Signs are counted likewise. A percentage is null where the mean size is within the margin. Agreement between methods doesn't show that they're right.", "quantities": [{"quantity": "the reaction's enthalpy at 298 K, in kJ/mol", "methods_and_checks": ["Single points in def2-TZVPD in PySCF, on ωB97X-D3(BJ) structures (or in a few cases ωB97X-V's) that the learned potential OrbMol-v2 proposed, with harmonic thermal terms. Each is one reaction of free molecules in the gas, which was listed by rule, and the pair may react faster in another way. Against measurements on small molecules, ωB97M-V missed three of our five marks. Its reaction enthalpies are off by 7 kJ/mol on average (8%) in 27 cases with no transition metal, which passed, and by 20 (24%) in 14 with one, which missed. Its 16 rates of abstraction are off threefold on average, which passed. Its 12 other rates are off twentyfold, and their changes between like cases by 106%, which missed. The worst are its only two of transition metals: Ti(NMe2)4 with NH3 is ten million times too slow, for no known reason, and Fe(CO)4 with H2, which changes spin, 20,000 times too fast. Its 20 activation energies are off by 7 kJ/mol (42%), which missed. In that order CCSD(T), which lacks that Ti case, is off by 6%, 16%, elevenfold, eightfold and 21%. Four more cases have no calculated rate. Nearly all the rates are of silanes and germanes, and none is of Mo, W, Ru, Rh or Ir, nor of an exchange between centres, a silylation, an addition to an oxo or a transfer of O. The second reactant is a small molecule that stands for one site of a surface, and its other groups only cap the bonds that would go on into the solid. It's free in the gas, so it lacks the solid's stiffness, crowding and neighbouring sites, and a cap that bends round and binds can set a value or a trend. Each molecule is taken as a monomer, though some dimerise, as many of Al's do. No site's model was checked against a measurement on a surface. So a small difference between two sites may be chance."], "members": [{"member": "MoO2Br2 + Si(OH)2(OSiH3)2 → MoO(OSi(OH)(OSiH3)2)(OH)Br2", "ωB97M-V": -28.5, "PW6B95-D3(BJ)": -37.4, "PBE0-D3(BJ)": -33.5, "r²SCAN-D4": -34.1}, {"member": "MoOCl4 + Si(OH)2(OSiH3)2 → Mo(OSi(OH)(OSiH3)2)(OH)Cl4", "ωB97M-V": 29.1, "PW6B95-D3(BJ)": 9.0, "PBE0-D3(BJ)": 14.8, "r²SCAN-D4": 3.4}, {"member": "MoOF4 + Si(OH)2(OSiH3)2 → Mo(OSi(OH)(OSiH3)2)(OH)F4", "ωB97M-V": 16.4, "PW6B95-D3(BJ)": 6.7, "PBE0-D3(BJ)": 7.6, "r²SCAN-D4": -10.0}, {"member": "RuO4 + Si(OH)2(OSiH3)2 → RuO3(OSi(OH)(OSiH3)2)(OH)", "note": "Its own record has doubts.", "ωB97M-V": 102.0, "PW6B95-D3(BJ)": 95.8, "PBE0-D3(BJ)": 98.6, "r²SCAN-D4": 84.9}], "agreement": {"margin": 4.0, "all methods": {"on_each_member's_sign": {"agree": 2, "disagree": 1, "too_close_to_tell": 1}, "on_each_pair's_order": {"agree": 5, "disagree": 0, "too_close_to_tell": 1}}, "PW6B95-D3(BJ) against ωB97M-V": {"on_each_member's_sign": {"agree": 4, "disagree": 0}, "on_each_pair's_order": {"agree": 5, "disagree": 0, "too_close_to_tell": 1}, "mean_difference": -11.2, "mean_absolute_difference_as_percent_of_the_mean_size": 25.5, "mean_absolute_difference_in_changes_between_members_as_percent_of_their_mean_size": 10.5}, "PBE0-D3(BJ) against ωB97M-V": {"on_each_member's_sign": {"agree": 4, "disagree": 0}, "on_each_pair's_order": {"agree": 6, "disagree": 0}, "mean_difference": -7.88, "mean_absolute_difference_as_percent_of_the_mean_size": 17.9, "mean_absolute_difference_in_changes_between_members_as_percent_of_their_mean_size": 9.0}, "r²SCAN-D4 against ωB97M-V": {"on_each_member's_sign": {"agree": 2, "disagree": 1, "too_close_to_tell": 1}, "on_each_pair's_order": {"agree": 6, "disagree": 0}, "mean_difference": -18.7, "mean_absolute_difference_as_percent_of_the_mean_size": 42.5, "mean_absolute_difference_in_changes_between_members_as_percent_of_their_mean_size": 17.6}}}, {"quantity": "the enthalpy of the fastest path's highest saddle over the free reactants at 298 K, in kJ/mol", "methods_and_checks": ["Single points in def2-TZVPD in PySCF, on ωB97X-D3(BJ) structures (or in a few cases ωB97X-V's) that the learned potential OrbMol-v2 proposed, with harmonic thermal terms. Each is one reaction of free molecules in the gas, which was listed by rule, and the pair may react faster in another way. Against measurements on small molecules, ωB97M-V missed three of our five marks. Its reaction enthalpies are off by 7 kJ/mol on average (8%) in 27 cases with no transition metal, which passed, and by 20 (24%) in 14 with one, which missed. Its 16 rates of abstraction are off threefold on average, which passed. Its 12 other rates are off twentyfold, and their changes between like cases by 106%, which missed. The worst are its only two of transition metals: Ti(NMe2)4 with NH3 is ten million times too slow, for no known reason, and Fe(CO)4 with H2, which changes spin, 20,000 times too fast. Its 20 activation energies are off by 7 kJ/mol (42%), which missed. In that order CCSD(T), which lacks that Ti case, is off by 6%, 16%, elevenfold, eightfold and 21%. Four more cases have no calculated rate. Nearly all the rates are of silanes and germanes, and none is of Mo, W, Ru, Rh or Ir, nor of an exchange between centres, a silylation, an addition to an oxo or a transfer of O. The second reactant is a small molecule that stands for one site of a surface, and its other groups only cap the bonds that would go on into the solid. It's free in the gas, so it lacks the solid's stiffness, crowding and neighbouring sites, and a cap that bends round and binds can set a value or a trend. Each molecule is taken as a monomer, though some dimerise, as many of Al's do. No site's model was checked against a measurement on a surface. So a small difference between two sites may be chance."], "members": [{"member": "MoO2Br2 + Si(OH)2(OSiH3)2 → MoO(OSi(OH)(OSiH3)2)(OH)Br2", "ωB97M-V": 60.8, "PW6B95-D3(BJ)": 48.9, "PBE0-D3(BJ)": 49.9, "r²SCAN-D4": 44.8}, {"member": "MoOCl4 + Si(OH)2(OSiH3)2 → Mo(OSi(OH)(OSiH3)2)(OH)Cl4", "ωB97M-V": 98.9, "PW6B95-D3(BJ)": 83.2, "PBE0-D3(BJ)": 81.9, "r²SCAN-D4": 66.6}, {"member": "MoOF4 + Si(OH)2(OSiH3)2 → Mo(OSi(OH)(OSiH3)2)(OH)F4", "ωB97M-V": 86.9, "PW6B95-D3(BJ)": 81.0, "PBE0-D3(BJ)": 78.4, "r²SCAN-D4": 58.0}, {"member": "RuO4 + Si(OH)2(OSiH3)2 → RuO3(OSi(OH)(OSiH3)2)(OH)", "note": "Its own record has doubts.", "ωB97M-V": 118.4, "PW6B95-D3(BJ)": 115.9, "PBE0-D3(BJ)": 110.7, "r²SCAN-D4": 96.7}], "agreement": {"margin": 4.0, "all methods": {"on_each_member's_sign": {"agree": 4, "disagree": 0}, "on_each_pair's_order": {"agree": 5, "disagree": 0, "too_close_to_tell": 1}}, "PW6B95-D3(BJ) against ωB97M-V": {"on_each_member's_sign": {"agree": 4, "disagree": 0}, "on_each_pair's_order": {"agree": 5, "disagree": 0, "too_close_to_tell": 1}, "mean_difference": -9.0, "mean_absolute_difference_as_percent_of_the_mean_size": 9.9, "mean_absolute_difference_in_changes_between_members_as_percent_of_their_mean_size": 24.7}, "PBE0-D3(BJ) against ωB97M-V": {"on_each_member's_sign": {"agree": 4, "disagree": 0}, "on_each_pair's_order": {"agree": 5, "disagree": 0, "too_close_to_tell": 1}, "mean_difference": -11.0, "mean_absolute_difference_as_percent_of_the_mean_size": 12.1, "mean_absolute_difference_in_changes_between_members_as_percent_of_their_mean_size": 16.4}, "r²SCAN-D4 against ωB97M-V": {"on_each_member's_sign": {"agree": 4, "disagree": 0}, "on_each_pair's_order": {"agree": 6, "disagree": 0}, "mean_difference": -24.7, "mean_absolute_difference_as_percent_of_the_mean_size": 27.1, "mean_absolute_difference_in_changes_between_members_as_percent_of_their_mean_size": 30.4}}}]}